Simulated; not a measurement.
{"material": "P6₃/mmc InSe(0001) on P6₃/mmc YSF(0001)", "family": "junctions of semiconductors and insulators", "design": {"substrate": "YSF", "film": "InSe", "fit": 1}, "method": "One abrupt interface between two stoichiometric slabs in vacuum, at 0 K, with the film strained to the substrate. Indices are on the axes of each space group's standard setting. Each crystal was relaxed beforehand in r²SCAN+rVV10 in VASP. The learned potential PET-MAD ranked its faces and endings, and with D3 chose the arrangement, and but for magnetic metals and some other magnets set the film's thinning and inner displacements and each slab's far face, which DFT holds as they are. r²SCAN+rVV10 in our DFT code (PAW, 480 eV, dipole correction) relaxed up to 6 Å on each side of the interface, and the same atoms of each slab alone, for up to three pairs of endings. The values are those of the pair with the highest work of separation less the cost of its two cuts, which is the potential's less what the bare slabs gain in DFT. Band edges are those of the unstrained bulk crystals in HSE06, plus any spin–orbit shift from r²SCAN in VASP, lined up by the atoms' potentials in each slab's middle, and followed to the interface along any field there.", "check_against_measurements": {"summary": "The valence offsets were compared with published measurements on 103 pairs, whatever face was measured, and the conduction offsets on 40, many of them derived from measured gaps. They were 0.91 and 0.93 eV off (root mean square). Half of the valence offsets were within 0.38 eV, but 19 missed by over 1 eV, and the worst by 3.9 eV. Sorted afterwards, those with a face that is said to be made neutral by a partly filled plane, or with a warning of a field, did no better than predicting no change, and those with a gap of over 6 eV were about 1.2 eV off. The work and the dipole are unchecked. About a fifth of the library was added after this comparison: most of its magnets, ordered alloys and semimetals, every crystal of over 24 atoms, and those with Pr, Nd or a noble gas.", "properties": {"valence offset": {"bar": "missed, with a mean error in a change of 0.92 eV, against a bar of 0.35 and 1.76 for predicting no change", "least_change_taken_as_resolved": "0.95 eV"}, "conduction offset": {"bar": "missed, with a mean error in a change of 0.70 eV, against a bar of 0.35 and 1.42 for predicting no change", "least_change_taken_as_resolved": "0.95 eV"}}}, "warnings": ["Nothing tests how far the two crystals would react in time, or whether this interface could be grown. Other faces, endings or oxygen contents can give very different values."], "caution": "Some of these results are doubtful; see the notes after them.", "substrate": {"formula": "YSF", "space_group": "P6_3/mmc", "lattice_lengths_A": [4.027, 4.027, 16.708], "face": "(0001)", "cells_in_the_ending": 2, "outer_planes_before_relaxing": "YF₂, S₂ at 2.7 Å", "on_the_relaxed_bare_face": "each element's outermost atom lies at a depth of 0.0 Å for F, 1.0 Å for Y and 2.8 Å for S", "hse06_gap_eV": 3.53, "r2scan_rvv10_gap_without_spin_orbit_coupling_eV": 2.94, "spin_orbit_coupling_included": true, "bare_ionisation_energy_eV": 7.39, "bare_electron_affinity_eV": 3.85}, "film": {"formula": "InSe", "space_group": "P6_3/mmc", "lattice_lengths_A": [4.026, 4.026, 16.911], "face": "(0001)", "cells_in_the_ending": 1, "outer_planes_before_relaxing": "Se, In at 1.3 Å", "on_the_relaxed_bare_face": "each element's outermost atom lies at a depth of 0.0 Å for Se and 1.3 Å for In", "note": "The lattice lengths are the unstrained crystal's, and the bare levels the strained film's.", "hse06_gap_eV": 1.12, "r2scan_rvv10_gap_without_spin_orbit_coupling_eV": 0.81, "spin_orbit_coupling_included": true, "bare_ionisation_energy_eV": 5.69, "bare_electron_affinity_eV": 4.57}, "fit": "2 cells of InSe(0001) on 2 of YSF(0001), with [11-20] along [1-210], in 28.1 Å² and 60 atoms; the film is strained by +0.0% and +0.0% in the plane and +0.1% along its normal", "values": {"valence_offset_eV": 1.06, "conduction_offset_eV": -1.35, "work_of_separation_J_per_m2": 0.34, "shortest_distance_across_A": 3.12, "interface_dipole_eV": -0.64, "alignment": "straddling (type I), with the lower conduction edge in InSe and the higher valence edge in InSe"}, "standard_errors": {}, "definitions": {"valence_offset_eV": "The film's valence edge less the substrate's.", "conduction_offset_eV": "The film's conduction edge less the substrate's.", "work_of_separation_J_per_m2": "The energy to part the interface into two relaxed slabs, with the film still strained.", "shortest_distance_across_A": "The shortest distance between an atom of the substrate and one of the film.", "interface_dipole_eV": "How far joining raises the film's levels against the substrate's, from where a common vacuum level puts them."}, "search": ["the learned potential PET-MAD, with D3's dispersion, relaxed 32 placings, and has a work of separation of 0.34 J/m² for this one", "YSF(0001) is made neutral by a partly filled outer plane, and ends, before relaxing and in 2 cells of its face, in YF₂, S₂ at 2.7 Å", "InSe ends, before relaxing and in one cell of its face, in Se, In at 1.3 Å"], "other_endings": [], "bonding": "shortest distance across 3.12 Å (Se–F, the film's atom first); contacts within 1.17 times their covalent radii and 0.7 Å of both atoms' shortest: Se–Y 3.6 per nm² at 3.18 Å", "structure": {"cell_A": [[2.013, 3.487, 0.0], [-6.04, 3.487, 0.0], [0.0, 0.0, 64.0]], "symbols": "F Y F S S Y Y S S Y F F Y F F S S Y Y S S Y F F Y F F S S Y Y S S Y F F Se In In Se Se In In Se Se In In Se Se In In Se Se In In Se Se In In Se", "substrate_atoms": 36, "positions_from_the_learned_potential_A": [[-0.24, 0.14, 7.19], [-4.26, 4.78, 7.49], [-4.24, 2.47, 7.12], [0.03, 4.63, 10.06], [-4.04, 4.66, 10.0], [1.96, 3.52, 11.52], [-1.96, 3.45, 11.44], [0.0, 2.32, 12.92], [-2.01, 5.81, 12.92], [0.0, 2.32, 15.66], [0.0, 0.0, 15.66], [-2.01, 1.16, 15.66], [-2.01, 5.81, 15.66], [-2.01, 3.49, 15.66], [-4.03, 4.65, 15.66], [0.0, 2.32, 18.39], [-2.01, 5.81, 18.39], [0.0, 0.0, 19.83], [-2.01, 3.49, 19.83], [-2.01, 1.16, 21.28], [-4.03, 4.65, 21.28], [-2.01, 1.16, 24.01], [0.0, 0.0, 24.01], [0.0, 2.32, 24.01], [-4.03, 4.65, 24.01], [-2.01, 3.49, 24.01], [-2.01, 5.81, 24.01], [-0.08, 4.67, 26.77], [-3.97, 4.6, 26.74], [1.98, 3.48, 28.09], [-2.0, 3.46, 28.3], [0.06, 2.27, 29.63], [-2.12, 5.85, 29.71], [-4.18, 4.72, 31.58], [-2.61, 3.8, 32.43], [-3.75, 6.8, 32.16], [-4.7, 5.03, 56.88], [-2.68, 6.19, 55.61], [-2.69, 6.18, 52.81], [-4.7, 5.02, 51.55], [-2.69, 6.18, 48.41], [-4.7, 5.02, 47.15], [-4.7, 5.02, 44.35], [-2.69, 6.18, 43.08], [-4.7, 5.02, 39.95], [-2.68, 6.18, 38.69], [-2.64, 6.16, 35.89], [-4.73, 5.04, 34.72], [-0.67, 5.03, 56.88], [-0.67, 2.7, 55.61], [-0.67, 2.7, 52.81], [-0.67, 5.02, 51.55], [-0.67, 2.7, 48.41], [-0.67, 5.02, 47.15], [-0.67, 5.02, 44.35], [-0.67, 2.7, 43.08], [-0.67, 5.02, 39.95], [-0.67, 2.7, 38.69], [-0.75, 2.74, 35.9], [-0.67, 5.02, 34.59]], "relaxed_positions_A": [[-0.24, 0.14, 7.19], [-4.26, 4.78, 7.49], [-4.24, 2.47, 7.12], [0.03, 4.63, 10.06], [-4.04, 4.66, 10.0], [1.96, 3.52, 11.52], [-1.96, 3.45, 11.44], [0.0, 2.32, 12.92], [-2.01, 5.81, 12.92], [0.0, 2.32, 15.66], [0.0, 0.0, 15.66], [-2.01, 1.16, 15.66], [-2.01, 5.81, 15.66], [-2.01, 3.49, 15.66], [-4.03, 4.65, 15.66], [0.0, 2.32, 18.39], [-2.01, 5.81, 18.39], [0.0, 0.0, 19.83], [-2.01, 3.49, 19.83], [-2.01, 1.16, 21.28], [-4.03, 4.65, 21.28], [-2.01, 1.16, 24.01], [0.0, 0.0, 24.01], [0.0, 2.32, 24.01], [-4.03, 4.65, 24.01], [-2.01, 3.49, 24.01], [-2.01, 5.81, 24.01], [-0.07, 4.68, 26.77], [-3.97, 4.6, 26.73], [1.99, 3.49, 28.09], [-2.0, 3.46, 28.29], [0.06, 2.27, 29.62], [-2.12, 5.85, 29.71], [-4.19, 4.72, 31.58], [-2.63, 3.82, 32.46], [-3.75, 6.8, 32.16], [-4.69, 5.03, 56.86], [-2.68, 6.19, 55.59], [-2.68, 6.18, 52.79], [-4.69, 5.02, 51.52], [-2.68, 6.18, 48.39], [-4.69, 5.02, 47.12], [-4.69, 5.02, 44.33], [-2.68, 6.18, 43.06], [-4.69, 5.02, 39.93], [-2.68, 6.18, 38.67], [-2.64, 6.15, 35.88], [-4.72, 5.03, 34.7], [-0.67, 5.03, 56.86], [-0.66, 2.7, 55.59], [-0.67, 2.69, 52.79], [-0.67, 5.02, 51.52], [-0.67, 2.69, 48.39], [-0.67, 5.02, 47.12], [-0.67, 5.02, 44.33], [-0.67, 2.69, 43.06], [-0.67, 5.02, 39.93], [-0.67, 2.7, 38.67], [-0.75, 2.74, 35.89], [-0.66, 5.01, 34.57]], "largest_force_eV_per_A": 0.011}, "notes_on_the_results": {"warnings": ["YSF's bare levels, and so the dipole, are those of its partly filled plane, and may be far from a real surface's. So may the line-up, where the crystals hardly bond.", "The joined cell has rearranged, moving an atom of Y in YSF by 2.5 Å, and another search could end elsewhere.", "Alone, the slab of YSF has rearranged, moving an atom of Y by 2.5 Å, much as in the joined cell. Its bare levels are that slab's, and the work is measured against it."]}, "run_times": ["structure search with the learned potential PET-MAD and D3 (60 atoms): 123 s on 16 vCPUs (Intel Xeon).", "r²SCAN+rVV10 potentials and edges of a bulk crystal in our DFT code, 2 runs (8 to 12 atoms): 7 to 8 s each on 16 vCPUs (AMD EPYC, Intel Xeon).", "HSE06 band edges of a bulk crystal in our DFT code, 2 runs (8 to 12 atoms): 9 to 14 s each on 16 vCPUs (AMD EPYC, Intel Xeon).", "r²SCAN+rVV10 relaxation of a slab in our DFT code, 3 runs (24 to 60 atoms): 19 to 108 s each on 16 vCPUs (Intel Xeon).", "r²SCAN+rVV10 single point of a slab in our DFT code, 3 runs (24 to 60 atoms): 37 to 137 s each on 16 vCPUs (Intel Xeon)."]}